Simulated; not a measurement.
{"formula": "IrPd3Sn4", "space_group": "Pm", "property": "orbital make-up of the electronic states", "method": {"name": "r²SCAN, with Löwdin's projections of the states", "program": "our DFT code", "known_error": "In our tests on 61 crystals, our DFT code and VASP agreed within 0.05 eV on a centre and 1 point on a share nine times in ten, but another choice of orbitals often changes a share by 10 to 60% of itself, and typically moves a centre by 0.1 eV, or by 0.3 for an early metal's d and 0.7 for a metal's p."}, "notes": ["Our DFT code projects the states on free atoms' orbitals, made orthogonal by Löwdin's method, and our own script averages over energy, so counts and shares are approximate.", "A shell's centre is the mean energy of the middle 80% of its filled states, over all its element's atoms, and its marks are the means around their 10% and 90% points. Its count includes its share of the bonds, so a formally empty shell has one too.", "Energies are from the Fermi level, and states are counted down to −12 eV, or −17 for Sn 5s and Sn 5p. A shell may have gaps between its marks, so its centre is a mean and needn't be a level. Weight in a distant band can pull a mark far out, and the centre too.", "Densities of states are of both spins, and are converged to about 5%, except beside narrow peaks and in dips. Those at the Fermi level are averaged over about 0.1 eV, so beside a steep edge they take in its tail.", "The rest of the states lies in shells that aren't named, such as most elements' outer s, or in no orbital, as between the atoms. Most metals' empty p shells aren't projected on, so their neighbours' counts and shares take in part of that weight.", "These states are calculated without spin–orbit coupling, which would split Ir 5d and Sn 5p."], "structure": {"cell": {"a": 6.067, "b": 3.893, "c": 6.519, "beta": 90.03}, "sites": [["Ir", "1a", 0, 0, 0], ["Pd", "1a", 0.4962, 0, 0.1142], ["Pd", "1b", 0.014, 0.5, 0.6121], ["Pd", "1b", 0.5138, 0.5, 0.4999], ["Sn", "1a", 0.3115, 0, 0.7199], ["Sn", "1a", 0.8172, 0, 0.3894], ["Sn", "1b", 0.1936, 0.5, 0.2147], ["Sn", "1b", 0.7086, 0.5, 0.8994]], "relaxed_in": "r²SCAN", "starting_structure": "a guess, made by putting other elements into another crystal's structure, and relaxing or resizing it with learned potentials"}, "values": {"filled_shells": {"Ir 5d": {"electrons_per_atom": 8.2, "centre_eV": -2.68, "lower_mark_eV": -5.0, "upper_mark_eV": -1.1}, "Pd 4d": {"electrons_per_atom": 9.3, "centre_eV": -3.54, "lower_mark_eV": -5.1, "upper_mark_eV": -2.1}, "Sn 5s": {"electrons_per_atom": 1.4, "centre_eV": -7.66, "lower_mark_eV": -9.9, "upper_mark_eV": -2.3}, "Sn 5p": {"electrons_per_atom": 2.5, "centre_eV": -3.51, "lower_mark_eV": -7.0, "upper_mark_eV": -0.8}}, "states_at_the_fermi_level_per_eV_per_atom": 0.26, "mean_states_per_eV_per_atom_in_ranges_from_the_fermi_level": {"−1.5 to 0 eV": 0.46, "−0.3 to 0 eV": 0.29, "0 to 0.3 eV": 0.23, "0 to 1.5 eV": 0.3}, "shares_at_the_fermi_level_percent": {"Sn 5p": 43, "Pd 4d": 21, "Ir 5d": 18, "Sn 5s": 11, "the rest": 6}, "states_at_the_fermi_level_per_eV_per_atom_of_its_element": {"Ir 5d": 0.38, "Pd 4d": 0.14, "Sn 5s": 0.056, "Sn 5p": 0.22}}, "ground_state": {"method": "r²SCAN", "program": "our DFT code", "energy_above_hull_meV_per_atom": 2, "magnetic_order": "none"}, "notes_on_the_results": {"notes": ["Within 1.5 eV of the Fermi level the density of states, per eV and atom and averaged over about 0.1 eV, is highest (0.64) at the lower end of that range. Within 1.5 eV of the Fermi level it is lowest (0.23) at +0.15 eV."]}, "run_times": {"this_property": ["Our DFT code, r²SCAN single point with density of states (8 atoms, 324 k-points, 1,870-point k-mesh for the density of states): 68 s on 16 vCPUs (AMD EPYC)."]}}